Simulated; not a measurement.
{"formula": "Ca3Ir(CN)3", "space_group": "P6_3/m", "property": "Seebeck coefficient against doping and temperature", "of": {"carriers": "electrons"}, "method": {"name": "Boltzmann equation at a constant relaxation time, on r²SCAN's bands with spin–orbit coupling", "program": "The DFT code and BoltzTraP2 26.3.1", "known_error": "In our tests on 18 doped crystals with gaps under 1 eV in r²SCAN, it missed 76 measured coefficients by 24 μV/K in the median, and nine in ten by under 100."}, "notes": ["BoltzTraP2 interpolated the bands from 99 k-points that symmetry leaves distinct, and misses further points near the edges by about 1 meV.", "Each mass is that of one parabolic band with as many electrons and the same conductivity or Seebeck coefficient. Those are of the electrons alone, and count the undoped crystal's own among them.", "The values without an axis are for grains of all orientations side by side.", "While one sign of carrier conducts, the coefficient depends on how the relaxation time changes with energy, and not on its length. The second set of values has scattering in proportion to the density of states, which in doped crystals missed measurements by more, nearly always falling short, and sometimes had the wrong sign.", "The highest power factor is sought among the dopings of 10¹⁷ to 10²¹ per cm³ that give the coefficient the carriers' own sign, and leave the Fermi level within 0.5 eV of the gap.", "Doping only moves the Fermi level in the static crystal's bands, which is crude at 10²¹ per cm³. Phonon drag and polarons are left out, and whether the crystal can be so doped or so heated isn't calculated."], "caution": "Some of these results are doubtful; see the notes after them.", "values": {"net_doping_per_cm3": [1e+18, 1e+19, 1e+20, 1e+21], "seebeck_coefficient_microvolt_per_K": {"300 K": [-462, -267, -102, -25], "600 K": [-552, -356, -171, -50], "900 K": [-470, -406, -219, -72]}, "seebeck_coefficient_with_scattering_by_density_of_states_microvolt_per_K": {"300 K": [-411, -220, -69, -11], "600 K": [-502, -306, -127, -23], "900 K": [-497, -355, -169, -34]}, "seebeck_coefficient_by_axis_microvolt_per_K": {"a": {"300 K": [-462, -267, -102, -25], "600 K": [-553, -356, -172, -50], "900 K": [-481, -406, -219, -72]}, "c": {"300 K": [-461, -266, -100, -29], "600 K": [-550, -354, -169, -55], "900 K": [-410, -401, -217, -78]}}, "conductivity_over_relaxation_time_1e18_per_ohm_m_s": {"300 K": [0.039, 0.39, 3.8, 32], "600 K": [0.038, 0.38, 3.7, 31], "900 K": [0.072, 0.37, 3.6, 30]}, "conductivity_over_relaxation_time_by_axis_1e18_per_ohm_m_s": {"a": {"300 K": [0.051, 0.5, 4.9, 41], "600 K": [0.049, 0.49, 4.8, 40], "900 K": [0.092, 0.48, 4.6, 39]}, "c": {"300 K": [0.017, 0.17, 1.6, 13], "600 K": [0.016, 0.16, 1.6, 13], "900 K": [0.032, 0.16, 1.5, 13]}}, "undoped_seebeck_coefficient_microvolt_per_K": {"600 K": -558, "900 K": -418}, "undoped_seebeck_coefficient_with_scattering_by_density_of_states_microvolt_per_K": {"600 K": -782, "900 K": -526}, "undoped_seebeck_coefficient_by_axis_microvolt_per_K": {"a": {"600 K": -595, "900 K": -438}, "c": {"600 K": -367, "900 K": -310}}, "undoped_conductivity_over_relaxation_time_1e18_per_ohm_m_s": {"600 K": 0.0015, "900 K": 0.052}, "undoped_conductivity_over_relaxation_time_by_axis_1e18_per_ohm_m_s": {"a": {"600 K": 0.0019, "900 K": 0.066}, "c": {"600 K": 0.00074, "900 K": 0.024}}, "undoped_carriers_of_each_sign_per_cm3": {"600 K": 3.4e+16, "900 K": 1.3e+18}, "fermi_level_above_the_conduction_band_bottom_eV": {"300 K": [-0.07, -0.01, 0.09, 0.41], "600 K": [-0.2, -0.08, 0.07, 0.4], "900 K": [-0.31, -0.17, 0.03, 0.39]}, "conductivity_mass_in_electron_masses": {"300 K": [0.71, 0.72, 0.74, 0.89], "600 K": [0.74, 0.75, 0.76, 0.9], "900 K": [0.78, 0.78, 0.79, 0.93]}, "seebeck_mass_in_electron_masses": {"300 K": [0.78, 0.78, 0.79, 0.85], "600 K": [0.79, 0.79, 0.8, 0.85], "900 K": [0.81, 0.81, 0.81, 0.83]}, "highest_power_factor_over_relaxation_time_1e10_W_per_m_K2_s": {"300 K": 4.1, "600 K": 11, "900 K": 20}, "doping_at_that_power_factor_per_cm3": {"300 K": 6e+19, "600 K": 2e+20, "900 K": 3e+20}, "seebeck_coefficient_at_that_power_factor_microvolt_per_K": {"300 K": -129, "600 K": -132, "900 K": -139}, "gap_of_these_bands_eV": 0.95}, "structure": {"cell": {"a": 8.564, "c": 5.067}, "sites": [["Ca", "6h", 0.3566, 0.0626, 0.25], ["Ir", "2c", "1/3", "2/3", 0.25], ["C", "6h", 0.1353, 0.7044, 0.25], ["N", "6h", 0.0185, 0.748, 0.25]], "relaxed_in": "r²SCAN", "starting_structure": "a guess, made by putting other elements into a known structure and scaling its cell"}, "ground_state": {"method": "r²SCAN", "program": "dft", "energy_above_hull_meV_per_atom": 13, "magnetic_order": "none"}, "notes_on_the_results": {"notes": ["The undoped crystal's own electrons and holes change the coefficient by 10 μV/K or more up to 10¹⁸ per cm³ at 900 K, and the second set's often at heavier doping and lower temperature too. Those values hang on the gap, and on giving electrons and holes the same relaxation time. r²SCAN usually makes a gap too narrow. HSE06 gives these bands a gap of 1.43 eV.", "The bands have a gap of 0.95 eV, against a gap of 0.95 eV without spin–orbit coupling.", "Within 0.3 eV of their bottom, the conduction bands have minima at Γ (one valley).", "The undoped values hang on the gap, and the coefficient above all on the assumption that electrons and holes have the same relaxation time. At 600 K they hold only for a perfect crystal, since a real one's defects can outnumber so few carriers. At 600 K the coefficient can be tens of μV/K off, since the sums count no state over 18 kT from the Fermi level. At 300 K the gap is too wide for the sums to give them.", "The remaining notes are on the crystal's structure and ground state.", "At its size, the gap in r²SCAN is typically 20 to 40% too narrow, by our tests, and can be under half the real one."]}, "run_times": {"this_property": ["r²SCAN+SOC single point with band energies, 2 runs (20 atoms, 96 k-points): 25 s (bands at 25 k-points) and 56 s (bands at 114 k-points) on 16 vCPUs (AMD EPYC).", "BoltzTraP2, band interpolation and Boltzmann transport (20 atoms, 5 bands, 99 irreducible k-points): 3 s on 4 vCPUs (Intel Xeon).", "BoltzTraP2, band interpolation and search for valleys (20 atoms, 5 bands, 99 irreducible k-points): 2 s on 4 vCPUs (Intel Xeon).", "Together these used 22 vCPU-minutes."]}}